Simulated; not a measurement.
{"property": "local vibrational modes of a defect", "host": "polar orthorhombic HfO₂", "formula": "HfO2", "defect": "La on a site of Hf paired with N on a site of O", "symbol": "La_Hf–N_O", "charge": "0", "space_group_of_the_host": "Pca2_1", "series": ["Local modes of N on a site of O paired with another defect, in polar orthorhombic HfO₂", "Local modes of La_Hf–N_O in polar orthorhombic HfO₂, by charge", "Local modes of La_Hf–N_O(0) across hosts"], "method": "Every value is calculated by DFT, and not measured, in the plane-wave PAW program VASP 6.6.1, and is in the meta-GGA r²SCAN unless it's under another method's name. The cell has 96 sites, on the lattice of r²SCAN in our DFT code, with one mean-value k-point, a cutoff of 500 eV and the PAW files Hf_sv_GW, La_GW, N_GW_new and O_GW_new. Each run began with a rough one in PBEsol. The form and spin that it starts from were the lowest at this charge in HSE06, in a search of many sites, shapes and spins in our DFT code, on an earlier build, in which this charge is stable for some Fermi levels. That leaves out states whose carrier spreads into the host's bands. Such a search misses a lower form in about 4% of cases. r²SCAN relaxed that start, and moved the light atom (N#1) by ±0.02 Å along three axes. The other force constants began as the perfect supercell's in r²SCAN, with guessed springs for new bonds. Those that a local mode needs were then calculated, by further moves along it, until at least 95% of it lay along calculated moves. That analysis is by our own code. To compare methods, the screened hybrid HSE06 and the GGAs PBEsol and RPBE were each set to relax the defect in that cell, and to move it there along the highest of those modes, up to three (only the highest of a degenerate set), allowing for a small change in their shape. All keep that one lattice. Each method's own would change its values. There is no dispersion term, spin–orbit coupling, temperature or zero-point expansion of the lattice.", "lab_check": "For modes of heavier atoms, r²SCAN passed a check against 45 measured lines in semiconductors, with none in an oxide. It found no mode for one. Its harmonic values of the rest were 2.0% off on average and 9% at worst, and its changes between defects in one host were 8% off, with the right sign in 269 of the 270 that were over 3%. HSE06 was about 2% off, and PBEsol and RPBE 3 to 4% too low. Over both H and heavier atoms, 45 isotope shifts were 4.6% off. Most of the measured lines were read in abstracts, reviews and tables, and no mode in a gap of the host's bands was among them.", "known_error": "In 95 defects in oxides, nitrides and other crystals with wide gaps, a cell of about twice this size changed local modes by 0.5% on average and 2.6% at most, but for one that relaxed otherwise. A 2×2×2 k-mesh changed those of about 120 defects by 0.2% on average and 3% at most. Harder PAW files at 950 eV changed 115 defects' modes by 0.5% on average and 7% at most. Moving every atom changed three defects' by at most 0.2%. A mode near a band's edge can count as local in one cell and not in another, and one can be missed if it's weakly localised, above all in a gap, or if it lies mostly on a displaced neighbour. Under 1,000 cm⁻¹ HSE06's values, which come from its forces, are now and then rough. ", "definitions": "A local mode here lies outside the perfect crystal's phonon bands (over 1% above their top, or in a gap and 2.5% clear of them), and has at least 30% of its kinetic energy on the light atoms and their neighbours. The defect's other atoms may have modes of their own, which are given apart, and only where they were calculated and lie over 2% above the bands. The point group is that of the atoms within about 3 Å of the defect, to 0.05 Å. Modes that it makes degenerate are given as one, at their mean, since the cell's shape and its k-points can split them, and can lower the point group too. Wavenumbers are harmonic unless they're called anharmonic, and are for each element's commonest isotope. Whether a mode shows in infrared absorption or Raman scattering isn't calculated. A light atom's force constants and own wavenumbers are with every other atom held, along its three principal axes, and aren't lines of a spectrum. Its quartiles are those of the wavenumbers among which its kinetic energy along that axis is shared once all atoms move. Inside the host's bands these are rough, since they rest mostly on the perfect crystal's force constants, and are no sharp lines. A small v is a vacancy.", "notes": ["In the search r²SCAN preferred a somewhat different structure, so in r²SCAN this one may be metastable.", "HSE06 has no value for a mode that may mix strongly with others in that method, or that it found unstable."], "structure_in_r²SCAN": {"shape": "One N lies 0.68 Å from a 4-fold site of O, with 1 O at 1.53 Å, 3 Hf at 2.11 to 2.35 Å and 1 La at 2.49 Å. One La lies on a 7-fold site of Hf, with 7 O at 2.25 to 2.80 Å and 1 N at 2.49 Å. Those two atoms are 2.49 Å apart.", "point_group": "C1", "atoms_Å": {"N#1": "0.000 0.000 0.000", "O#2": "-0.529 -1.359 0.471", "Hf#3": "1.470 -0.828 1.271", "Hf#4": "-1.188 -0.771 -1.591", "Hf#5": "-1.423 1.517 1.102", "La#6": "1.411 1.600 -1.291"}, "largest_force_left_eV/Å": 0.006}, "electrons_in_r²SCAN": {"net_spin_μB": 0, "least_gap_within_one_spin_at_the_k_point_eV": 3.81, "energies_of_other_net_spins_above_it_unrelaxed_eV": {"2 μB": 3.18}}, "top_of_the_host's_phonon_bands_in_r²SCAN": "786 cm⁻¹, from the force constants of a perfect cell of 144 sites. Those lack the long-range field of the longest longitudinal optical waves, which may lie higher, or in a gap. Without that field a gap among the optical bands can also close, and a mode in it then isn't listed.", "local_modes": [{"r²SCAN_wavenumber_cm⁻¹": 803, "degeneracy": 1, "lies": "2% above the host's phonon bands, but so near them that the longest longitudinal optical waves, which the cell lacks, may reach it", "motion": "It mainly stretches O#2–N#1.", "shares_of_its_kinetic_energy": {"N#1": 0.42, "O#2": 0.38}, "moves_for_a_longest_of_1": {"N#1": "0.39 0.89 -0.25", "O#2": "-0.35 -0.75 0.30"}, "changes_of_bonds_with_those_moves": {"N#1–O#2": 1.88, "N#1–Hf#3": 0.22, "N#1–Hf#4": 0.35, "N#1–Hf#5": -0.22, "N#1–La#6": -0.94}, "isotopes_in_r²SCAN": [{"change": "¹⁵N in place of ¹⁴N at N#1", "no_value": "It then mixes with other modes, or no longer counts as local."}, {"change": "¹⁸O in place of ¹⁶O at O#2", "no_value": "It then mixes with other modes, or no longer counts as local."}], "by_method_cm⁻¹": {"r²SCAN": 803, "PBEsol": 810, "RPBE": 783}, "methods'_range_as_%_of_their_mean": 3.4}], "light_atoms_in_r²SCAN": [{"atom": "N#1", "neighbours_Å": {"O#2": 1.532, "Hf#3": 2.112, "Hf#4": 2.13, "Hf#5": 2.354, "La#6": 2.494}, "principal_axes": [{"axis": "0.66 -0.03 0.75", "force_constant_eV/Å²": 25.7, "own_wavenumber_cm⁻¹": 707, "quartiles_cm⁻¹": [660, 740, 780]}, {"axis": "-0.38 -0.87 0.30", "force_constant_eV/Å²": 20.1, "own_wavenumber_cm⁻¹": 625, "quartiles_cm⁻¹": [300, 770, 800]}, {"axis": "-0.65 0.48 0.58", "force_constant_eV/Å²": 10.1, "own_wavenumber_cm⁻¹": 443, "quartiles_cm⁻¹": [350, 440, 490]}]}], "bonds_by_method_Å": {"N#1–O#2": {"r²SCAN": 1.532, "HSE06": 1.504, "PBEsol": 1.515, "RPBE": 1.54}}, "host_crystal": {"primitive_cell_Å": ["0.0000 5.0301 0.0000", "0.0000 0.0000 5.0588", "5.2461 0.0000 0.0000"], "supercell_matrices": {"96 sites": [[0, 0, 2], [1, 2, 0], [-2, 0, 1]]}}, "run_times": ["r²SCAN relaxation, force constants and local modes, in VASP, in the small cell (96 atoms): 5,019 s on 16 vCPUs (AMD EPYC).", "HSE06 relaxation and displacements, in VASP, in the small cell (96 atoms): 12,409 s on 32 vCPUs (AMD EPYC).", "PBEsol relaxation and displacements, in VASP, in the small cell (96 atoms): 2,088 s on 16 vCPUs (AMD EPYC).", "RPBE relaxation and displacements, in VASP, in the small cell (96 atoms): 1,598 s on 16 vCPUs (AMD EPYC).", "r²SCAN single point at another spin, in VASP, in the small cell (96 atoms): 317 s on 32 vCPUs (AMD EPYC)."]}